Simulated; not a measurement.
{"series": "The size of an interstitial Zr in crystals with a gap, at the charge +2", "what_changes": "the host", "about": "These values are gathered from the members' own records, and the series may have further members that aren't given here. A pair of members is compared in the methods that have both. The methods disagree on it if two put it in opposite orders, each by more than any stated margin, and it's otherwise too close to tell if one is within that margin. Signs are counted likewise. A percentage is null where the mean size is within the margin. Agreement between methods doesn't show that they're right.", "quantities": [{"quantity": "the relaxation volume with the Fermi level tied to the conduction band's edge, in Å³", "methods_and_checks": ["Plane-wave PAW DFT, from supercells' stresses, with each method on its own lattice. Against measurements, and as a share of their mean size, HSE06 missed the volumes of 12 dopants in Si, Ge, GaAs and diamond by 20% on average, the pressure shifts of 16 levels in Si, Ge, GaAs and InP by 19%, and the traceless dipoles of 6 defects in Si and diamond by 26%, with every clear sign right. Most of those levels' shifts are largely the band's own. No other host was checked, and so no oxide or nitride."], "members": [{"member": "monoclinic ZrO2", "HSE06": 14.9, "DD-r²SCAN": 16.0, "r²SCAN": 16.4}, {"member": "silicon", "HSE06": 12.2, "DD-r²SCAN": 12.9, "r²SCAN": 12.6}], "agreement": {"margin": 0.7, "all methods": {"on_each_member's_sign": {"agree": 2, "disagree": 0}, "on_each_pair's_order": {"agree": 1, "disagree": 0}}, "DD-r²SCAN against HSE06": {"on_each_member's_sign": {"agree": 2, "disagree": 0}, "on_each_pair's_order": {"agree": 1, "disagree": 0}, "mean_difference": 0.9, "mean_absolute_difference_as_percent_of_the_mean_size": 6.6, "mean_absolute_difference_in_changes_between_members_as_percent_of_their_mean_size": 14.8}, "r²SCAN against HSE06": {"on_each_member's_sign": {"agree": 2, "disagree": 0}, "on_each_pair's_order": {"agree": 1, "disagree": 0}, "mean_difference": 0.95, "mean_absolute_difference_as_percent_of_the_mean_size": 7.0, "mean_absolute_difference_in_changes_between_members_as_percent_of_their_mean_size": 40.7}}}]}